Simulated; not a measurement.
{"series": "Local modes of N_O–v_In(+4) across hosts", "what_changes": "the host", "about": "These values are gathered from the members' own records, and the series may have further members that aren't given here. A pair of members is compared in the methods that have both. The methods disagree on it if two put it in opposite orders, each by more than any stated margin, and it's otherwise too close to tell if one is within that margin. Signs are counted likewise. A percentage is null where the mean size is within the margin. Agreement between methods doesn't show that they're right.", "quantities": [{"quantity": "the harmonic wavenumber of the highest local vibrational mode of the defect's light atoms and their neighbours, in cm⁻¹", "methods_and_checks": ["Plane-wave PAW DFT in VASP, by finite displacements, in cells of 64 to 224 sites. Each method relaxes the defect itself, on one fixed lattice. A mode counts as local only outside the host's phonon bands, so a defect with none may still vibrate faster than one whose mode lies in a gap between them. Another method's value is for the mode that is highest in r²SCAN, though it may not be that method's own highest. It's r²SCAN's value times their ratio, which may be from a smaller cell or fewer k-points. A small v is a vacancy. For modes of heavier atoms, r²SCAN passed a check against 45 measured lines in semiconductors, with none in an oxide. It found no mode for one. Its harmonic values of the rest were 2.0% off on average and 9% at worst, and its changes between defects in one host were 8% off, with the right sign in 269 of the 270 that were over 3%. HSE06 was about 2% off, and PBEsol and RPBE 3 to 4% too low."], "members": [{"member": "bixbyite In₂O₃", "note": "In r²SCAN it lies 137% above the host's phonon bands. The light atom with the largest share is N (71%), which is nearest to O at 1.23 Å and O at 1.24 Å.", "r²SCAN": 1491.0, "HSE06": 1574.0, "PBEsol": 1478.0, "RPBE": 1448.0}, {"member": "crystalline InGaZnO₄, with Ga and Zn ordered in rows", "note": "In r²SCAN it lies 114% above the host's phonon bands. The light atom with the largest share is N (71%), which is nearest to O at 1.22 Å and O at 1.24 Å. Its form may be metastable in r²SCAN. Its name may not fit its structure.", "r²SCAN": 1494.0, "HSE06": 1581.0, "PBEsol": 1485.0, "RPBE": 1452.0}], "agreement": {"margin": 10.0, "all methods": {"on_each_member's_sign": {"agree": 2, "disagree": 0}, "on_each_pair's_order": {"agree": 0, "disagree": 0, "too_close_to_tell": 1}}, "HSE06 against r²SCAN": {"on_each_member's_sign": {"agree": 2, "disagree": 0}, "on_each_pair's_order": {"agree": 0, "disagree": 0, "too_close_to_tell": 1}, "mean_difference": 85.0, "mean_absolute_difference_as_percent_of_the_mean_size": 5.7, "mean_absolute_difference_in_changes_between_members_as_percent_of_their_mean_size": null}, "PBEsol against r²SCAN": {"on_each_member's_sign": {"agree": 2, "disagree": 0}, "on_each_pair's_order": {"agree": 0, "disagree": 0, "too_close_to_tell": 1}, "mean_difference": -11.0, "mean_absolute_difference_as_percent_of_the_mean_size": 0.7, "mean_absolute_difference_in_changes_between_members_as_percent_of_their_mean_size": null}, "RPBE against r²SCAN": {"on_each_member's_sign": {"agree": 2, "disagree": 0}, "on_each_pair's_order": {"agree": 0, "disagree": 0, "too_close_to_tell": 1}, "mean_difference": -42.5, "mean_absolute_difference_as_percent_of_the_mean_size": 2.8, "mean_absolute_difference_in_changes_between_members_as_percent_of_their_mean_size": null}}}]}